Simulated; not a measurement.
{"material": "I4/mmm Sm₂O₂Te(103) on P-4m2 AlInAs₂(100) [zincblende (110)]", "family": "junctions of semiconductors and insulators", "design": {"substrate": "AlInAs2", "film": "Sm2O2Te", "fit": 1}, "method": "One abrupt interface between two stoichiometric slabs in vacuum, at 0 K, with the film strained to the substrate. Indices are on the axes of each space group's standard setting. Each crystal was relaxed beforehand in r²SCAN+rVV10 in VASP. The learned potential PET-MAD ranked its faces and endings, and with D3 chose the arrangement, and but for magnetic metals and some other magnets set the film's thinning and inner displacements and each slab's far face, which DFT holds as they are. r²SCAN+rVV10 in our DFT code (PAW, 480 eV, dipole correction) relaxed up to 6 Å on each side of the interface, and the same atoms of each slab alone, for up to three pairs of endings. The values are those of the pair with the highest work of separation less the cost of its two cuts, which is the potential's less what the bare slabs gain in DFT. Band edges are those of the unstrained bulk crystals in HSE06, plus any spin–orbit shift from r²SCAN in VASP, lined up by the atoms' potentials in each slab's middle, and followed to the interface along any field there.", "check_against_measurements": {"summary": "The valence offsets were compared with published measurements on 103 pairs, whatever face was measured, and the conduction offsets on 40, many of them derived from measured gaps. They were 0.91 and 0.93 eV off (root mean square). Half of the valence offsets were within 0.38 eV, but 19 missed by over 1 eV, and the worst by 3.9 eV. Sorted afterwards, those with a face that is said to be made neutral by a partly filled plane, or with a warning of a field, did no better than predicting no change, and those with a gap of over 6 eV were about 1.2 eV off. The work and the dipole are unchecked. About a fifth of the library was added after this comparison: most of its magnets, ordered alloys and semimetals, every crystal of over 24 atoms, and those with Pr, Nd or a noble gas.", "properties": {"valence offset": {"bar": "missed, with a mean error in a change of 0.92 eV, against a bar of 0.35 and 1.76 for predicting no change", "least_change_taken_as_resolved": "0.95 eV"}, "conduction offset": {"bar": "missed, with a mean error in a change of 0.70 eV, against a bar of 0.35 and 1.42 for predicting no change", "least_change_taken_as_resolved": "0.95 eV"}}}, "known_limit": "Where our DFT code holds a lanthanide's 4f shell in the core, it uses pslibrary's PAW files with an added f projector. That projector was set by agreement with VASP, so a repeat in VASP isn't wholly independent.", "warnings": ["Under this face, AlInAs₂'s ordered cell has planes with unlike shares of In and Al, where a random alloy's are alike. So its bare levels and the values belong to this ordering and ending, and needn't be the alloy's.", "The 4f electrons of Sm are held in the core, as for a trivalent atom, by pslibrary's PAW files with an added f projector that was set by agreement with VASP.", "AlInAs₂ is a small ordered cell, which stands for a crystal whose mixed atoms are usually disordered. Its gap and band edges may differ from a random one's by a few tenths of an eV.", "Nothing tests how far the two crystals would react in time, or whether this interface could be grown. Other faces, endings or oxygen contents can give very different values."], "substrate": {"formula": "AlInAs2", "space_group": "P-4m2", "lattice_lengths_A": [4.14, 4.14, 5.898], "face": "(100)", "cells_in_the_ending": 1, "outer_planes_before_relaxing": "AlAs, InAs at 2.1 Å", "on_the_relaxed_bare_face": "each element's outermost atom lies at a depth of 0.0 Å for As, 0.8 Å for Al and 2.2 Å for In", "hse06_gap_eV": 1.4, "r2scan_rvv10_gap_without_spin_orbit_coupling_eV": 1.22, "spin_orbit_coupling_included": true, "bare_ionisation_energy_eV": 5.45, "bare_electron_affinity_eV": 4.05}, "film": {"formula": "Sm2O2Te", "space_group": "I4/mmm", "lattice_lengths_A": [3.991, 3.991, 12.676], "face": "(103)", "cells_in_the_ending": 1, "outer_planes_before_relaxing": "O, Sm₂Te at 0.7 Å, O at 1.5 Å, O at 2.9 Å", "on_the_relaxed_bare_face": "each element's outermost atom lies at a depth of 0.0 Å for O, 0.6 Å for Te and 0.7 Å for Sm", "note": "The lattice lengths are the unstrained crystal's, and the bare levels the strained film's.", "hse06_gap_eV": 2.03, "r2scan_rvv10_gap_without_spin_orbit_coupling_eV": 1.81, "spin_orbit_coupling_included": true, "bare_ionisation_energy_eV": 4.66, "bare_electron_affinity_eV": 2.64}, "fit": "2 cells of Sm₂O₂Te(103) on 3 of AlInAs₂(100), with [010] along [010], in 73.3 Å² and 142 atoms; the film is strained by +3.7% and +1.5% in the plane and −2.4% along its normal", "values": {"valence_offset_eV": -0.83, "conduction_offset_eV": -0.2, "work_of_separation_J_per_m2": 0.95, "shortest_distance_across_A": 1.82, "interface_dipole_eV": -1.62, "alignment": "staggered (type II), with the lower conduction edge in Sm₂O₂Te and the higher valence edge in AlInAs₂"}, "standard_errors": {}, "definitions": {"valence_offset_eV": "The film's valence edge less the substrate's.", "conduction_offset_eV": "The film's conduction edge less the substrate's.", "work_of_separation_J_per_m2": "The energy to part the interface into two relaxed slabs, with the film still strained.", "shortest_distance_across_A": "The shortest distance between an atom of the substrate and one of the film.", "interface_dipole_eV": "How far joining raises the film's levels against the substrate's, from where a common vacuum level puts them."}, "search": ["the learned potential PET-MAD, with D3's dispersion, relaxed 32 placings of 2 pairs of endings, and has a work of separation of 0.97 J/m² for this one", "AlInAs₂ ends, before relaxing and in one cell of its face, in AlAs, InAs at 2.1 Å", "Sm₂O₂Te ends, before relaxing and in one cell of its face, in O, Sm₂Te at 0.7 Å, O at 1.5 Å, O at 2.9 Å", "AlInAs₂'s indices are on its ordered cell's axes, and its (100) is the (110) face of its parent zincblende", "the potential has no spin, and was given Y in place of Sm"], "other_endings": ["in the same DFT with AlInAs₂ ending in InAs, AlAs at 2.1 Å, which ranks 0.27 J/m² behind: valence offset −0.46 eV, conduction offset +0.17 eV, dipole −1.13 eV and work of separation 0.69 J/m², with a bare ionisation energy of 5.33 eV for AlInAs₂ and O–In nearest across (its joined cell's furthest atom, of Te, moved 0.64 Å)"], "bonding": "shortest distance across 1.82 Å (O–Al, the film's atom first); contacts within 1.17 times their covalent radii and 0.7 Å of both atoms' shortest: O–Al 2.7 per nm² at 1.82–1.86 Å, Te–Al 1.4 per nm² at 2.69 Å, Sm–As 8.2 per nm² at 2.99–3.65 Å", "structure": {"cell_A": [[4.14, 0.0, 0.0], [0.0, 17.695, 0.0], [0.0, 0.0, 56.0]], "symbols": "In As Al As In As Al As In As Al As In As Al As In As Al As In As Al As In As Al As In As Al As In As Al As In As Al As In As Al As In As Al As In As Al As In As Al As In As Al As In As Al As In As Al As In As Al As O Sm Te Sm O O Sm Te Sm O O Sm Te Sm O O Sm Te Sm O O Sm Te Sm O O Sm Te Sm O O Sm Te Sm O O Sm Te Sm O O Sm Te Sm O O Sm Te Sm O O Sm Te Sm O O Sm Te Sm O O Sm Te Sm O O Sm Te Sm O", "substrate_atoms": 72, "positions_from_the_learned_potential_A": [[4.14, 17.25, 7.38], [2.07, 4.08, 6.73], [2.07, 2.95, 8.91], [0.0, 1.6, 8.97], [0.0, 17.68, 11.07], [2.07, 4.27, 11.03], [2.07, 2.95, 13.11], [0.0, 1.6, 13.11], [0.0, 0.0, 15.18], [2.07, 4.3, 15.18], [2.07, 2.95, 17.25], [0.0, 1.6, 17.25], [0.0, 0.0, 19.32], [2.07, 4.3, 19.32], [2.07, 2.95, 21.39], [0.0, 1.6, 21.39], [0.0, 0.0, 23.46], [2.07, 4.3, 23.46], [2.05, 3.02, 25.65], [4.13, 1.62, 25.57], [4.1, 17.52, 27.49], [1.96, 4.29, 27.87], [1.46, 2.47, 29.6], [3.56, 1.14, 29.66], [4.14, 5.46, 7.38], [2.07, 9.97, 6.73], [2.07, 8.85, 8.91], [0.0, 7.5, 8.97], [0.0, 5.88, 11.07], [2.07, 10.16, 11.03], [2.07, 8.85, 13.11], [0.0, 7.5, 13.11], [0.0, 5.9, 15.18], [2.07, 10.2, 15.18], [2.07, 8.85, 17.25], [0.0, 7.5, 17.25], [0.0, 5.9, 19.32], [2.07, 10.2, 19.32], [2.07, 8.85, 21.39], [0.0, 7.5, 21.39], [0.0, 5.9, 23.46], [2.07, 10.2, 23.46], [2.09, 8.75, 25.45], [0.0, 7.4, 25.61], [4.1, 6.0, 27.9], [2.22, 10.4, 27.22], [2.34, 9.39, 29.36], [0.21, 7.99, 29.69], [4.14, 11.36, 7.38], [2.07, 15.87, 6.73], [2.07, 14.74, 8.91], [0.0, 13.4, 8.97], [0.0, 11.78, 11.07], [2.07, 16.06, 11.03], [2.07, 14.75, 13.11], [0.0, 13.4, 13.11], [0.0, 11.8, 15.18], [2.07, 16.09, 15.18], [2.07, 14.75, 17.25], [0.0, 13.4, 17.25], [0.0, 11.8, 19.32], [2.07, 16.09, 19.32], [2.07, 14.75, 21.39], [0.0, 13.4, 21.39], [0.0, 11.8, 23.46], [2.07, 16.09, 23.46], [2.05, 14.76, 25.49], [4.13, 13.49, 25.41], [0.17, 11.92, 27.42], [2.06, 15.93, 27.62], [2.35, 14.41, 29.6], [0.28, 13.09, 29.71], [0.87, 10.65, 49.27], [0.87, 12.76, 48.6], [0.87, 6.57, 48.77], [2.93, 9.95, 48.62], [2.94, 11.99, 47.95], [0.87, 13.26, 46.5], [2.94, 6.59, 46.07], [0.87, 9.49, 46.02], [2.94, 12.62, 45.78], [0.87, 5.89, 45.24], [2.94, 7.22, 43.95], [2.94, 9.3, 43.37], [0.87, 12.37, 43.24], [0.87, 6.61, 43.1], [0.87, 8.68, 42.53], [2.94, 10.01, 41.11], [2.94, 12.08, 40.54], [2.94, 6.31, 40.41], [0.87, 9.39, 40.27], [0.87, 11.47, 39.7], [2.94, 12.79, 38.28], [0.87, 6.02, 37.71], [2.94, 9.09, 37.58], [0.87, 12.17, 37.44], [0.87, 14.25, 36.87], [0.83, 6.68, 35.57], [0.76, 8.78, 34.98], [2.25, 11.91, 34.44], [2.91, 5.95, 34.81], [2.83, 8.09, 34.3], [0.61, 9.17, 32.77], [0.52, 11.1, 31.86], [2.84, 15.42, 32.01], [2.68, 8.29, 32.14], [2.49, 10.31, 30.99], [2.94, 1.8, 49.27], [2.94, 3.91, 48.6], [2.94, 15.42, 48.77], [0.86, 1.1, 48.62], [0.87, 3.14, 47.95], [2.94, 4.41, 46.5], [0.87, 15.43, 46.07], [2.94, 0.64, 46.02], [0.87, 3.78, 45.78], [2.94, 14.74, 45.24], [0.87, 16.07, 43.95], [0.87, 0.45, 43.37], [2.94, 3.53, 43.24], [2.94, 15.46, 43.1], [2.94, 17.53, 42.53], [0.87, 1.16, 41.11], [0.87, 3.23, 40.54], [0.87, 15.16, 40.41], [2.94, 0.54, 40.27], [2.94, 2.62, 39.7], [0.87, 3.94, 38.28], [2.94, 14.86, 37.71], [0.87, 0.24, 37.58], [2.94, 3.32, 37.44], [2.94, 5.4, 36.87], [2.99, 15.61, 35.52], [3.05, 0.14, 35.01], [0.76, 3.11, 34.93], [0.95, 15.02, 34.73], [0.96, 17.2, 34.27], [3.12, 1.01, 32.95], [3.35, 3.08, 32.22], [1.35, 5.58, 32.13], [1.04, 0.26, 32.18], [1.32, 2.53, 31.43]], "relaxed_positions_A": [[4.14, 17.25, 7.38], [2.07, 4.08, 6.73], [2.07, 2.95, 8.91], [0.0, 1.6, 8.97], [0.0, 17.68, 11.07], [2.07, 4.27, 11.03], [2.07, 2.95, 13.11], [0.0, 1.6, 13.11], [0.0, 0.0, 15.18], [2.07, 4.3, 15.18], [2.07, 2.95, 17.25], [0.0, 1.6, 17.25], [0.0, 0.0, 19.32], [2.07, 4.3, 19.32], [2.07, 2.95, 21.39], [0.0, 1.6, 21.39], [0.0, 0.0, 23.46], [2.07, 4.3, 23.46], [2.05, 3.03, 25.67], [4.13, 1.62, 25.58], [4.07, 17.53, 27.49], [1.94, 4.29, 27.93], [1.37, 2.44, 29.64], [3.45, 1.1, 29.69], [4.14, 5.46, 7.38], [2.07, 9.97, 6.73], [2.07, 8.85, 8.91], [0.0, 7.5, 8.97], [0.0, 5.88, 11.07], [2.07, 10.16, 11.03], [2.07, 8.85, 13.11], [0.0, 7.5, 13.11], [0.0, 5.9, 15.18], [2.07, 10.2, 15.18], [2.07, 8.85, 17.25], [0.0, 7.5, 17.25], [0.0, 5.9, 19.32], [2.07, 10.2, 19.32], [2.07, 8.85, 21.39], [0.0, 7.5, 21.39], [0.0, 5.9, 23.46], [2.07, 10.2, 23.46], [2.1, 8.75, 25.47], [0.01, 7.39, 25.62], [4.1, 6.02, 27.93], [2.28, 10.39, 27.24], [2.42, 9.45, 29.42], [0.3, 8.04, 29.69], [4.14, 11.36, 7.38], [2.07, 15.87, 6.73], [2.07, 14.74, 8.91], [0.0, 13.4, 8.97], [0.0, 11.78, 11.07], [2.07, 16.06, 11.03], [2.07, 14.75, 13.11], [0.0, 13.4, 13.11], [0.0, 11.8, 15.18], [2.07, 16.09, 15.18], [2.07, 14.75, 17.25], [0.0, 13.4, 17.25], [0.0, 11.8, 19.32], [2.07, 16.09, 19.32], [2.07, 14.75, 21.39], [0.0, 13.4, 21.39], [0.0, 11.8, 23.46], [2.07, 16.09, 23.46], [2.05, 14.76, 25.5], [4.13, 13.5, 25.39], [0.23, 11.9, 27.38], [2.03, 15.93, 27.64], [2.35, 14.38, 29.6], [0.28, 13.07, 29.66], [0.84, 10.54, 49.56], [0.84, 12.65, 48.89], [0.84, 6.46, 49.05], [2.9, 9.84, 48.9], [2.91, 11.88, 48.24], [0.84, 13.14, 46.79], [2.91, 6.48, 46.36], [0.84, 9.38, 46.31], [2.9, 12.51, 46.07], [0.84, 5.78, 45.53], [2.9, 7.11, 44.23], [2.91, 9.19, 43.66], [0.84, 12.26, 43.53], [0.84, 6.5, 43.39], [0.84, 8.57, 42.82], [2.9, 9.9, 41.4], [2.91, 11.97, 40.83], [2.91, 6.2, 40.7], [0.84, 9.28, 40.56], [0.84, 11.36, 39.99], [2.9, 12.68, 38.57], [0.84, 5.91, 38.0], [2.91, 8.98, 37.87], [0.84, 12.06, 37.73], [0.84, 14.14, 37.16], [0.78, 6.62, 35.8], [0.72, 8.78, 35.15], [2.43, 11.83, 34.66], [2.85, 5.85, 34.99], [2.79, 8.04, 34.45], [0.6, 9.18, 32.87], [0.49, 11.16, 31.95], [2.85, 15.25, 32.1], [2.67, 8.18, 32.19], [2.51, 10.33, 31.05], [2.91, 1.69, 49.56], [2.91, 3.8, 48.89], [2.91, 15.31, 49.05], [0.83, 0.99, 48.9], [0.84, 3.03, 48.24], [2.9, 4.3, 46.79], [0.84, 15.32, 46.36], [2.91, 0.53, 46.31], [0.84, 3.67, 46.07], [2.91, 14.63, 45.53], [0.84, 15.96, 44.23], [0.84, 0.34, 43.66], [2.91, 3.42, 43.53], [2.91, 15.35, 43.39], [2.91, 17.42, 42.82], [0.84, 1.05, 41.4], [0.84, 3.12, 40.83], [0.84, 15.05, 40.7], [2.91, 0.43, 40.56], [2.91, 2.51, 39.99], [0.84, 3.83, 38.57], [2.91, 14.75, 38.0], [0.84, 0.13, 37.87], [2.91, 3.21, 37.73], [2.91, 5.29, 37.16], [2.94, 15.51, 35.72], [2.98, 0.08, 35.2], [0.93, 2.95, 35.12], [0.89, 14.86, 34.89], [0.91, 17.08, 34.39], [3.07, 0.92, 33.05], [3.23, 3.05, 32.35], [0.87, 5.64, 32.39], [0.99, 0.13, 32.21], [1.22, 2.52, 31.46]], "largest_force_eV_per_A": 0.057}, "notes_on_the_results": {"warnings": ["In the slab of Sm₂O₂Te, the elements' potentials have shifted from the bulk's by amounts that differ by 0.52 eV, and their mean places its edges."]}, "run_times": ["structure search with the learned potential PET-MAD and D3 (142 atoms): 243 s on 16 vCPUs (AMD EPYC).", "r²SCAN+rVV10 potentials and edges of a bulk crystal in our DFT code, 2 runs (4 to 5 atoms): 4 to 14 s each on 16 vCPUs (AMD EPYC, Intel Xeon).", "HSE06 band edges of a bulk crystal in our DFT code (4 atoms): 7 s on 16 vCPUs (AMD EPYC).", "HSE06 band edges of a bulk crystal in our DFT code (5 atoms): 119 s on 16 vCPUs (AMD EPYC).", "r²SCAN+rVV10 relaxation of a slab in our DFT code, 5 runs (70 to 142 atoms): 105 to 1,732 s each on 16 vCPUs (Intel Xeon).", "r²SCAN+rVV10 single point of a slab in our DFT code, 5 runs (70 to 142 atoms): 60 to 570 s each on 16 vCPUs (AMD EPYC, Intel Xeon)."]}